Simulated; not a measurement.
{"film": "amorphous In–Ga–Zn oxide (In:Ga:Zn = 1:1:2)", "defect": "an added O₂ molecule", "series": "O₂ molecules in amorphous In–Ga–Zn oxide (In:Ga:Zn = 1:1:2), from site to site", "method": "Plane-wave PAW DFT in our DFT code, at the one k-point (¼, ¼, ¼) and at the film's own fixed lattice. r²SCAN found the structures, with the middle of a smooth cutoff at 330 eV in the searches and then at 540 eV. HSE06, DD-PBE0 and HISS are single points at those structures, at 510 eV. DD-PBE0 has 1/ε∞ = 0.28 of exact exchange, by the film's calculated ε∞, and HISS is a double range-separated hybrid. An even number of electrons was relaxed without spin, and then tested for a lower magnetic state in r²SCAN, but not in the hybrids. \"HSE06, relaxed\" is no single point, but has each structure converged again in HSE06. At each charge DFT relaxed starting structures about the site. Where a first round of those gave a form of the wanted sort, with an even number of electrons, a learned potential proposed more. The lowest form of that sort was taken, which needn't be the lowest in the cell. Where hops were searched, it then settled, step by step, into any lower minimum that it reaches with its charge kept, either over less than 0.2 eV or, if that minimum is no hop away, by a way no higher than its lowest hop. The film wasn't annealed about it. The two added O stay bonded: as a molecule at 0, a superoxide at −1 and a peroxide at −2. Unlike other even forms, the molecule was relaxed with spin, as a triplet, and has to keep at least 1.4 of its spin of 2 on its own atoms. Two separate added O may lie lower, and so may the charge −4, as two oxide ions. The first starts lay within about 3.5 Å of the chosen O, and were followed wherever they relaxed to. No dispersion correction was added, which would lower a molecule's energy in the film. Its turning and rattling are treated as harmonic vibrations, which is crude in a wide void. A hop moves the defect by over 1.5 Å, or changes which anions are bonded to each other. It keeps its charge all the way, and in r²SCAN has a barrier back of at least 0.15 eV. Ways on which the charge leaves for a band weren't aimed at, and don't count. A hop may only cross the void that it's in, and leaving that can take several times as much, so the lowest doesn't show how mobile it is. It starts beside its cell's widest void, so the barriers to leaving that are probably higher than those between narrower places. Only the triplet's moves to other voids were aimed at, and at most sites only to those in which the molecule has at least 1.6 of its spin. That shuts out narrow voids, and any where it shares its spin with the film's O. A way counts if it keeps 1.4 at every minimum, though it may have less at a saddle. Splitting, or bonding to the film's O as a singlet, may be easier. A hop's barrier is r²SCAN's highest saddle over the start, with no zero-point energy or correction for images. Where it has several, those within 0.1 eV of that one were tested too, and some lower ones, as where its prefactor is large. Its rate adds the waiting time over any of them that lengthens the wait by a quarter or more in some method. An untested one may still be the slowest. A rate is along that one way, and counts no time in any minimum but the start. A hop's end may fall further. A single hop may be undone, so these aren't the activation energies of diffusion. Climbing-image nudged elastic bands (NEBs) ran towards the likeliest neighbouring minima. A saddle was sought at each hump, and any that converged was relaxed down both sides, until saddles, or NEBs with no hump, joined the two ends, or a few rounds had run. The lowest hops found are given, with each sort of end in turn. Rates are from harmonic transition-state theory with quantum modes and no thermal expansion, times Skodje and Truhlar's tunnelling factor for a parabolic barrier. A prefactor is one saddle's rate divided by exp(−barrier/kT), so it includes the zero-point energy, which the barrier leaves out. Every method's rate has r²SCAN's prefactor, in which any other mode within 15 cm⁻¹ of zero counts as 15. The modes are the whole cell's, at the lower cutoff. Structures and charges are r²SCAN's. A way that was still unjoined after a few rounds of NEBs was dropped, unless those put it under every joined hop, in which case more were run. In, Ga and Zn count as bonded to O, F or N within 2.65, 2.35 and 2.5 Å, and to Cl within 0.35 more. Two anions are bonded within 2.1 Å, or 2.3 with Cl. A metal's count of O leaves out an added O₂. Its bond to O is broken or made if it passes that length by 0.15 Å on both sides.", "film's_making": "The film is modelled by 8 cubic, periodic and stoichiometric cells of 162 atoms, with no surface and no hydrogen of their own. A learned potential cooled each from a melt, at 30 K/ps from 1,900 to 700 K, at no pressure. Most compositions were cooled more slowly, but those like this one then tend to crystallise. r²SCAN relaxed the cells to zero pressure, though a cube keeps a shear stress of about 1 GPa, and aged them: it put a vacancy (neutral, and +2) or a proton at each O, or a hydride beside each metal atom, relaxed, undid that and relaxed again, and kept any form that was over 0.04 eV lower with no O–O or metal–metal bond. A wider search can still find lower ones. A sputtered or ALD film isn't made so, and its structure may differ.", "known_errors": "At 14 sites of seven such defects in two compositions, r²SCAN's search was repeated with about twice the starts and paths. Two, of F and Cl in an O's place, found lower starts and hadn't ended. Of the others' 14 lowest barriers, eight stayed within 0.05 eV, and six fell, by 3 to 23%, so a lower hop is often missed. Converged again in cells four times as large, in r²SCAN at the lower cutoff, 13 barriers moved by 0.06 eV (root mean square; 4% of their mean), and one of them by about 20%. Another, which moves 26 atoms, didn't converge there. At the same structures, 94 r²SCAN barriers, none of them O₂'s, differed in VASP by 0.05 eV (root mean square; 4% of their mean), and the oxide ion's by 9%. Against the RPA at the same structures, 131 barriers of F, Cl, N₂ and the oxide ion differed by 8% in r²SCAN, 4% in HSE06, 5% in DD-PBE0 and 14% in HISS (root mean squares, over their mean of 1.3 eV). These defects' prefactors weren't tested, and nor was the harmonic approximation.", "lab_check": "We know of no measured barrier or rate that is surely this defect's, so these values are unchecked.", "cell": {"atoms": "In18 Ga18 Zn36 O90", "side_Å": 12.79, "film's_density_g/cm³": 5.67}, "site": "cell 2, site 116, an O that was chosen beside its cell's widest void", "charges": [{"charge": "0", "start": {"it_is": "a triplet O₂ molecule", "bonds": ["O–O at 1.212 Å"], "its_anions": [{"atom": "O", "its_metals_(and_how_many_O_each_has)": "none", "Bader_charge_e": -0.02, "spin": 0.96}, {"atom": "O", "its_metals_(and_how_many_O_each_has)": "Zn at 2.46 Å (3 O)", "Bader_charge_e": -0.11, "spin": 0.86}]}, "other_charges'_lowest_forms,_with_electrons_at_the_conduction_edge": {"−1": {"away_Å": 0.4, "over_this_start,_with_that_move_but_no_barrier_eV": {"r²SCAN": -0.14, "HSE06": -0.38, "DD-PBE0": -0.8, "HISS": -0.82, "HSE06, relaxed": -0.41}}, "−2": {"away_Å": 1.5, "over_this_start,_with_that_move_but_no_barrier_eV": {"r²SCAN": -0.35, "HSE06": -0.72, "DD-PBE0": -1.55, "HISS": -1.5, "HSE06, relaxed": -0.76}}}, "search": "12 relaxations at neighbouring places, 8 NEBs and 8 saddles, some of which may be the same", "hops": [{"hop": "O₂ moves to another place", "its_move_Å": 4.09, "saddles_on_the_way": 1, "film's_change": {"furthest_move": "O by 4.17 Å", "move_over_0.5_Å": "3 O and 4 Zn", "bonds_broken": "4 Zn–O", "bonds_made": "2 Zn–O"}, "saddle": {"its_unstable_mode_moves_most": "O", "bonds": ["O–O at 1.214 Å"], "its_anions": [{"atom": "O", "its_metals_(and_how_many_O_each_has)": "Zn at 2.15 Å (3 O)", "Bader_charge_e": -0.1, "spin": 0.85}, {"atom": "O", "its_metals_(and_how_many_O_each_has)": "Zn at 2.48 Å (4 O)", "Bader_charge_e": -0.02, "spin": 0.94}], "moving_O's_metals": "Zn at 2.48 Å (4 O)", "atoms_within_3.5_Å_of_the_moving_O_xyz": "O 0.00 0.00 0.00; O 1.06 0.16 0.57; O 1.49 0.59 -1.83; O 0.09 -1.88 1.61; Zn 1.16 -1.34 -1.74; O -2.23 0.16 1.37; Zn 0.91 2.00 1.68; O -0.62 2.71 0.80; O -0.48 -2.44 -1.66; Ga -1.16 -0.89 2.65; O -0.02 0.81 2.92; Zn -1.12 -2.88 0.53; Ga -2.09 1.94 1.54; Zn 0.46 1.46 -3.01", "imaginary_wavenumber_cm⁻¹": 98}, "end": {"it_is": "a triplet O₂ molecule", "bonds": ["O–O at 1.239 Å"], "its_anions": [{"atom": "O", "its_metals_(and_how_many_O_each_has)": "Zn at 2.21 Å (3 O)", "Bader_charge_e": -0.2, "spin": 0.71}, {"atom": "O", "its_metals_(and_how_many_O_each_has)": "Zn at 2.22 Å (4 O)", "Bader_charge_e": -0.06, "spin": 0.89}]}, "end_over_the_start_eV": {"r²SCAN": 2.06, "HSE06": 2.31, "DD-PBE0": 2.33, "HISS": 2.39}, "barrier_eV": {"r²SCAN": 2.27, "HSE06": 2.41, "DD-PBE0": 2.4, "HISS": 2.4, "HSE06, relaxed": 2.41}, "barrier's_range_across_methods": {"eV": 0.15, "percent_of_their_mean": 6}, "zero-point_change_eV": 0.07, "rates": {"100 °C": {"prefactor_THz": 0.097, "log10_of_the_rate_per_second": {"r²SCAN": -19.6, "HSE06": -21.5, "DD-PBE0": -21.4, "HISS": -21.5, "HSE06, relaxed": -21.6}, "range_in_decades": 2.0}, "250 °C": {"prefactor_THz": 0.13, "log10_of_the_rate_per_second": {"r²SCAN": -10.7, "HSE06": -12.1, "DD-PBE0": -12.0, "HISS": -12.0, "HSE06, relaxed": -12.1}, "range_in_decades": 1.4}, "400 °C": {"prefactor_THz": 0.15, "log10_of_the_rate_per_second": {"r²SCAN": -5.8, "HSE06": -6.9, "DD-PBE0": -6.8, "HISS": -6.8, "HSE06, relaxed": -6.9}, "range_in_decades": 1.1}}, "notes": ["At the end, relaxing in HSE06 led to another structure, with a move of 1.6 Å, so that has no value.", "In HISS there is little or no barrier back, so the end wouldn't last."]}], "notes": ["r²SCAN's search found a way at about 1.70 eV on which its charge or spin doesn't stay in place, and which isn't counted.", "In r²SCAN, HSE06, DD-PBE0, HISS and relaxed HSE06, another charge's lowest form lies under the top of every hop that was found, so it may sooner change its charge in a film that has free electrons. Doing so in place may take more."]}], "note_on_the_runs": "A run of rough relaxations has up to four, with the time of all and the steps of the longest.", "run_times": ["rough r²SCAN relaxations of a search, in our DFT code, 3 runs (164 atoms): 586 to 1,194 s each on 8 vCPUs (AMD EPYC, Intel Xeon).", "rough r²SCAN bands, with their saddles and descents, in our DFT code, 8 runs (164 atoms): 468 to 10,078 s each on 8 vCPUs (AMD EPYC, AMD EPYC 9755, Intel Xeon).", "r²SCAN saddle search and single point, in our DFT code (164 atoms): 479 s on 16 vCPUs (AMD EPYC).", "single points in HSE06, DD-PBE0, HISS, with the search for lower states, in our DFT code, 2 runs (164 atoms): 182 to 279 s each on one H100.", "HSE06 saddle search and single point, in our DFT code (164 atoms): 116 s on one H100.", "r²SCAN relaxation and single point, in our DFT code (164 atoms): 357 s on 16 vCPUs (AMD EPYC).", "HSE06 relaxation and single point, in our DFT code (164 atoms): 96 s on one H100.", "the whole cell's rough r²SCAN force constants, by finite differences, in our DFT code, 2 runs (164 atoms): 291 to 294 s each on one H100."]}